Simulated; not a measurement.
{"property": "cleavage with guests", "host": "Co", "host_structure": "hcp", "plane": "(0 0 0 1)", "guest": "Ta on Co sites", "coverage": "4.78 per nm², which is 1 in 4 of the plane's own cells", "series": ["The cleavage of hcp Co on (0 0 0 1), with guests on Co sites, 1 in 4 cells", "The cleavage of hcp Co on (0 0 0 1), with Ta on Co sites"], "definition": "The guests lie in an ordered sheet at the cut. The work of separation is the energy to part the crystal at a cut, per unit area, and so is the sum of the two new faces' energies. The rigid one moves the two sides apart with no atom relaxed, and the traction is its slope with the opening. The relaxed work's change for each guest is the guest's energy on the new face less that in the crystal, which is the segregation energy in Rice and Wang's theory of embrittlement. A negative one weakens the crystal. The number of guests is fixed, as in a fast fracture, and every cell is neutral. The relaxed work takes them from their lowest form in the crystal to their lowest on a face, and the rigid one parts the crystal as it has relaxed around them. The rigid values are those of one cut. The cut one layer further along, or one that leaves the guests on the other half, can be weaker. Other defects of the same atoms in the crystal, such as an interstitial guest beside a vacancy, weren't searched, and may be lower. The z axis is the plane's normal, so a slab's upper face is (0 0 0 1).", "method": "PBEsol in VASP 6.6.1 (a patched build), on 32 sites that are 15.9 Å thick, in a cell of 4.91 × 4.91 Å at 60°, with about 12.5 Å of vacuum once they're apart. The learned potential PET-OMat ranked the plane's cuts, of which PBEsol's lowest was taken, and searched the clean faces for a reconstruction in this cell. It then relaxed the guest from the faces' outermost Co sites, and from each sort of Co site in the crystal, in 22 relaxations. PBEsol relaxed the lowest forms, and every value and structure here is DFT's. In the crystal the plane's lattice and the cell's lean were held, and its height relaxed on the coarser mesh, so the traction at no opening isn't quite zero. The guest was given no moment of its own in its relaxations. Proposed forms in which a layer peels off, or a whole dense plane of a clean face slides onto other sites, were left out, since in a metastable crystal they begin another phase. The slab's middle, with 8 of its atoms, was held as in the crystal. The rest was relaxed on 36 k-points, and the energy is on 81 k-points, with Methfessel–Paxton smearing of 0.16 eV and, where its faces differ, a dipole correction. A relaxation had that only if the slab has a gap and its two vacuum levels differ by over 1 eV. The closed cell has the same points in the plane, and its cut was opened by lengthening its third vector, with fewer points along that as it opens, which can move the curve's tail by up to 3% of the work. All values are from plane waves to 600 eV and the PAW datasets Co_sv_GW and Ta_sv_GW. Stresses were corrected for the basis's Pulay stress. The runs had collinear spin, from a ferromagnetic start. r²SCAN, RPBE and r²SCAN+rVV10 repeated the key energies, and the traction at PBEsol's peak, as single points on its structures, strained to their own lattices, but for r²SCAN+rVV10, which is on r²SCAN's. The other functionals had the starting moments of PBEsol's magnetic states, and tried no others. Bader's charges are from critic2. Neighbours are listed out to 2.98 Å, or to 1.22 times the nearest one's distance if that is more, and gaps are those on the k-mesh. There is no spin–orbit coupling, zero-point motion or temperature.", "known_errors": "On the cases calculated so far, the main method missed its check against published measurements, most of them taken from abstracts or at second hand: against solutes' measured enthalpies of segregation to elements' surfaces, the sign was right in 63 of 69. The size was off by 85% (0.33 eV) at the median of 30, and typically 1.7 times the measured one, and the order was right in 87% of the pairs whose measurements differ by over 30%. In a few tests, a finer k-mesh, a thicker slab or single points in a second code, our DFT code, moved a guest's change in the relaxed work by about 0.01 eV, or under 1% of its cell's work. A harder search of 9 random cases moved none by over 0.01 eV. Those forms are included, but a face, or a guest on a site, may have a lower one too. The changes in the rigid work and the traction depend far more on the guest's form, and on how it lies to the cut: with N in AlN, two equally low forms give the first as 0.0 and −1.0 eV. r²SCAN overstates ferromagnetic metals' moments, so PBEsol is the main method here.", "change_in_the_relaxed_work_eV_per_guest": {"PBEsol": -0.04, "r2SCAN": 0.05, "RPBE": 0.08, "r2SCAN+rVV10": 0.04}, "agreement_on_that_change": "The methods disagree on the sign. They span 0.12 eV, or 229% of their mean size.", "change_in_the_relaxed_work_percent": {"PBEsol": -0.6, "r2SCAN": 0.8, "RPBE": 1.6, "r2SCAN+rVV10": 0.6}, "change_in_the_rigid_work_eV_per_guest": {"PBEsol": 0.09, "r2SCAN": 0.1, "RPBE": 0.16, "r2SCAN+rVV10": 0.1}, "change_in_the_peak_traction_percent": {"PBEsol": -1.3, "r2SCAN": -3.2, "RPBE": 0.4, "r2SCAN+rVV10": -3.1}, "agreement_on_the_traction's_change": "A method is within 1.5 percentage points of zero, so the sign is unsure. The methods span 3.6 percentage points, or 180% of their mean size.", "relaxed_work_of_separation_J_per_m2": {"with_guests": {"PBEsol": 5.03, "r2SCAN": 4.42, "RPBE": 3.86, "r2SCAN+rVV10": 5.1}, "clean": {"PBEsol": 5.07, "r2SCAN": 4.38, "RPBE": 3.8, "r2SCAN+rVV10": 5.07}}, "peak_traction_GPa": {"with_guests": {"PBEsol": 35.8, "r2SCAN": 33.6, "RPBE": 29.0, "r2SCAN+rVV10": 35.7}, "clean": {"PBEsol": 36.3, "r2SCAN": 34.7, "RPBE": 28.9, "r2SCAN+rVV10": 36.9}}, "cut": {"bonds_broken_in_the_cell": "12 Co–Co of 2.44 Å", "outermost_atoms": "4 Co on both faces", "gap_between_its_atomic_planes_ang": 1.98}, "perfect_crystal_PBEsol": {"space_group": "P6_3/mmc (194)", "conventional_cell_to_which_the_indices_refer": {"a_ang": 2.457, "c_ang": 3.969, "gamma": 120.0}, "atoms": [{"element": "Co", "neighbours_ang": "6 Co at 2.439, 6 Co at 2.457", "bader_charge_e": 0.0, "moment_muB": 1.64}]}, "guest_in_the_crystal_PBEsol": {"distance_from_the_cut's_middle_ang": 1.05, "neighbours_ang": "6 Co at 2.457, 6 Co at 2.543", "bader_charge_e": 1.1, "moment_muB": -0.41, "expansion_along_the_normal_on_the_coarser_mesh_ang": 0.18, "that_on_the_finer_mesh_estimated_from_its_remaining_stress_ang": 0.14, "starts_on_the_coarser_mesh": [{"start": "one of the search's", "ended": "as the one given"}], "structure": {"cell_ang": [[4.915, 0.0, 0.0], [2.457, 4.256, 0.0], [0.0, 0.0, 16.05]], "atoms_ang": ["Co -1.229 -0.736 1.090", "Co -1.229 0.709 3.030", "Co -1.229 -0.711 5.035", "Co -1.229 0.709 7.022", "Co -1.229 -0.711 9.009", "Co -1.229 0.709 11.014", "Co -1.229 -0.736 12.954", "Co 0.023 1.432 1.090", "Co -0.007 2.841 3.054", "Co 0.002 1.420 5.035", "Co 0.002 2.836 7.022", "Co 0.002 1.420 9.009", "Co -0.007 2.841 10.990", "Co 0.023 1.432 12.954", "Co 0.005 2.835 15.047", "Co 1.229 -0.709 0.979", "Co 1.229 0.701 3.054", "Co 1.229 -0.709 5.035", "Co 1.229 0.712 7.022", "Co 1.229 -0.709 9.009", "Co 1.229 0.701 10.990", "Co 1.229 -0.709 13.065", "Co 1.229 0.715 15.047", "Co 2.435 1.432 1.090", "Co 2.464 2.841 3.054", "Co 2.456 1.420 5.035", "Co 2.455 2.836 7.022", "Co 2.456 1.420 9.009", "Co 2.464 2.841 10.990", "Co 2.435 1.432 12.954", "Co 2.452 2.835 15.047", "Ta -1.229 0.709 15.047"]}}, "guest_on_a_face_PBEsol": {"face": "upper", "height_over_the_host's_outermost_atom_ang": 0.22, "neighbours_ang": "6 Co at 2.467, 3 Co at 2.600", "bader_charge_e": 0.94, "moment_muB": -0.49, "work_function_eV": {"upper_face": 4.91, "lower_face": 5.13}, "moment_muB_per_cell": 46.49, "starts_on_the_coarser_mesh": [{"start": "one of the search's", "ended": "as the one given"}], "structure": {"cell_ang": [[4.915, 0.0, 0.0], [2.457, 4.256, 0.0], [0.0, 0.0, 26.4]], "atoms_ang": ["Co -1.229 -0.709 6.298", "Co -1.229 0.710 8.224", "Co -1.229 -0.708 10.238", "Co -1.229 0.710 12.203", "Co -1.229 -0.709 14.188", "Co -1.229 0.710 16.161", "Co -1.229 -0.712 18.140", "Co -0.001 1.419 6.298", "Co -0.001 2.838 8.225", "Co -0.001 1.418 10.238", "Co 0.000 2.838 12.203", "Co 0.000 1.419 14.188", "Co -0.001 2.838 16.158", "Co 0.002 1.420 18.140", "Co -0.005 2.840 20.102", "Co 1.228 -0.709 6.298", "Co 1.228 0.709 8.225", "Co 1.228 -0.709 10.234", "Co 1.228 0.710 12.203", "Co 1.228 -0.709 14.188", "Co 1.228 0.709 16.158", "Co 1.228 -0.709 18.176", "Co 1.228 0.704 20.102", "Co 2.457 1.419 6.298", "Co 2.457 2.838 8.225", "Co 2.458 1.418 10.238", "Co 2.457 2.838 12.203", "Co 2.457 1.419 14.188", "Co 2.457 2.838 16.158", "Co 2.455 1.420 18.140", "Co 2.461 2.840 20.102", "Ta -1.229 0.710 20.317"]}}, "clean_slab_PBEsol": {"work_function_eV": 5.13, "moment_muB_per_cell": 51.3, "largest_move_from_the_crystal's_sites_ang": 0.04}, "rigid_opening_with_guests_PBEsol": {"columns": ["opening_ang", "energy_J_per_m2", "traction_GPa", "largest_moment_muB"], "rows": ["0 | 0.0 | 0.95 | 1.65", "0.25 | 0.419 | 27.9 | 1.72", "0.45 | 1.067 | 35.1 | 1.76", "0.55 | 1.421 | 35.8 | 1.78", "0.65 | 1.781 | 35.2 | 1.78", "0.9 | 2.617 | 30.8 | 1.8", "1.4 | 3.867 | 18.9 | 1.8", "2.2 | 4.821 | 6.5 | 1.8", "apart | 5.216 | – | 1.79"]}, "rigid_opening_clean_PBEsol": {"columns": ["opening_ang", "energy_J_per_m2", "traction_GPa", "largest_moment_muB"], "rows": ["0 | 0.0 | -0.28 | 1.64", "0.25 | 0.416 | 28.7 | 1.7", "0.45 | 1.076 | 35.7 | 1.74", "0.54 | 1.403 | 36.3 | 1.75", "0.65 | 1.801 | 35.6 | 1.76", "0.9 | 2.638 | 30.7 | 1.77", "1.4 | 3.866 | 18.5 | 1.77", "2.2 | 4.782 | 6.15 | 1.76", "apart | 5.146 | – | 1.75"]}, "run_times": ["PBEsol relaxation of the crystal, in VASP (2 atoms): 621 s on 16 vCPUs (AMD EPYC).", "a search of cuts and their faces on the learned potential PET-OMat (8 atoms): 59 s on 16 vCPUs (Intel Xeon).", "PBEsol relaxation of a slab, in VASP (8 atoms): 302 s on 16 vCPUs (AMD EPYC).", "PBEsol relaxation of a slab, from a shake, in VASP (8 atoms): 1,439 s on 16 vCPUs (AMD EPYC).", "a search of faces in a wider cell on the learned potential PET-OMat (32 atoms): 174 s on 16 vCPUs (AMD EPYC).", "PBEsol relaxation of a slab, in VASP, 2 runs (32 atoms): 1,550 to 13,664 s each on 32 vCPUs (AMD EPYC).", "PBEsol relaxation of a slab, from a shake, in VASP (32 atoms): 11,668 s on 32 vCPUs (AMD EPYC).", "a search of a guest's sites on the learned potential PET-OMat (32 atoms): 70 s on 16 vCPUs (AMD EPYC).", "PBEsol single point of the closed cell, in VASP, 3 runs (32 atoms): 987 to 2,628 s each on 32 vCPUs (AMD EPYC, Intel Xeon).", "PBEsol single point of a slab, in VASP, 4 runs (32 atoms): 1,635 to 3,970 s each on 32 vCPUs (AMD EPYC).", "PBEsol single point of a partly opened cut, in VASP, 14 runs (32 atoms): 1,065 to 11,368 s each on 32 vCPUs (AMD EPYC, Intel Xeon).", "r²SCAN relaxation of the crystal, in VASP (2 atoms): 538 s on 16 vCPUs (AMD EPYC).", "r²SCAN single point of the closed cell, in VASP, 2 runs (32 atoms): 1,432 to 3,362 s each on 32 vCPUs (AMD EPYC).", "r²SCAN single point of a slab, in VASP, 4 runs (32 atoms): 1,884 to 5,145 s each on 32 vCPUs (AMD EPYC, Intel Xeon).", "r²SCAN single point of a partly opened cut, in VASP, 2 runs (32 atoms): 2,935 to 3,605 s each on 32 vCPUs (AMD EPYC).", "RPBE relaxation of the crystal, in VASP (2 atoms): 219 s on 16 vCPUs (AMD EPYC).", "RPBE single point of the closed cell, in VASP, 2 runs (32 atoms): 1,320 to 1,696 s each on 32 vCPUs (AMD EPYC, Intel Xeon).", "RPBE single point of a slab, in VASP, 4 runs (32 atoms): 1,266 to 3,756 s each on 32 vCPUs (AMD EPYC, Intel Xeon).", "RPBE single point of a partly opened cut, in VASP, 2 runs (32 atoms): 1,412 to 2,693 s each on 32 vCPUs (AMD EPYC, Intel Xeon).", "r²SCAN+rVV10 single point of the closed cell, in VASP, 2 runs (32 atoms): 2,152 to 3,625 s each on 32 vCPUs (AMD EPYC, Intel Xeon).", "r²SCAN+rVV10 single point of a slab, in VASP, 4 runs (32 atoms): 2,270 to 4,387 s each on 32 vCPUs (AMD EPYC, Intel Xeon).", "r²SCAN+rVV10 single point of a partly opened cut, in VASP, 2 runs (32 atoms): 3,034 to 3,358 s each on 32 vCPUs (AMD EPYC, Intel Xeon).", "PBEsol relaxation of the crystal with its guest, in VASP (32 atoms): 4,616 s on 32 vCPUs (AMD EPYC)."]}